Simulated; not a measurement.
{"formula": "Fr3Os2O8", "space_group": "R-3m", "property": "relaxed structure and formation energy", "method": {"name": "r²SCAN", "program": "dft", "known_error": "On oxides and halides in our tests, it missed measured formation enthalpies by 0.07 eV per atom and volumes by 1% on average."}, "notes": ["A learned potential took the relaxation's first steps, and DFT finished it. No distortion of lower symmetry was looked for, except any that an order of spins or orbitals brings, so the crystal may be unstable against one.", "The values with spin–orbit coupling rest on a further run, with no atom moved and the spins started along c. All the others leave it out.", "The hull is built from a list of measured and predicted phases of these elements, in the same method. Most of those were relaxed by a learned potential and then loosely by DFT, which in a few left the potential's cell as it was.", "The states at the Fermi level are averaged over about 0.1 eV.", "A label such as Fr1 counts that element's sites, in the structure's order.", "The formation energy is relative to bcc Fr (a calculated form, as the solid has never been made), hcp Os and O₂ molecules.", "Our list of phases has no other structure of this formula, so none was compared.", "Nearly all the compounds of Fr from which the hull is built are copies of like elements' compounds, so a missing competing phase is likelier than usual.", "Francium has no stable isotope, so this crystal is radioactive.", "Without a U, r²SCAN can turn an insulating oxide or halide with moments into a metal.", "The magnetic orders were compared without spin–orbit coupling, which is strong on Os, and can change which is lowest.", "r²SCAN can give a metal moments that are too large, or that the real one lacks, and can choose the wrong order."], "caution": "Some of these results are doubtful; see the notes after them.", "values": {"formation_energy_eV_per_atom": -1.448, "energy_above_hull_meV_per_atom": 0, "band_gap_eV": 0.0, "states_at_fermi_level_per_eV_per_atom": 0.66, "unenhanced_sommerfeld_coefficient_mJ_per_K2_per_mol_of_atoms": 1.55, "density_g_per_cm3": 6.64, "volume_Å3_per_atom": 22.66, "magnetic_order": "ferromagnetic", "kind_of_order_is_decided_in_this_method": false, "net_moment_μB_per_formula_unit": 3.0, "formation_energy_with_spin_orbit_eV_per_atom": -1.449, "band_gap_with_spin_orbit_eV": 0.0, "states_at_fermi_level_with_spin_orbit_per_eV_per_atom": 0.66, "dimensions_of_bonding": 3, "is_polar": false, "nearest_neighbours_Å": {"Os–O": 1.76, "Fr–O": 3.12}, "neighbours": {"Fr1": "12 O (6 at 3.18 and 6 at 3.78 Å)", "Fr2": "10 O (1 at 3.12, 3 at 3.24 and 6 at 3.36 Å)", "Os": "4 O (1 at 1.76 and 3 at 1.77 Å) [OsO₄ tetrahedron]", "O1": "1 Os at 1.76 Å and 4 Fr (1 at 3.12 and 3 at 3.78 Å)", "O2": "1 Os at 1.77 Å and 4 Fr (1 at 3.18, 1 at 3.24 and 2 at 3.36 Å)"}, "lowest_mixture_of_other_formulas": [{"formula": "Fr2OsO5", "space_group": "Fmm2", "share_of_atoms": 0.41, "formation_energy_eV_per_atom": -1.455, "structure_is_by_analogy": true}, {"formula": "Fr2OsO4", "space_group": "Pnma", "share_of_atoms": 0.359, "formation_energy_eV_per_atom": -1.478, "structure_is_by_analogy": true}, {"formula": "FrOs2O6", "space_group": "Fd-3m", "share_of_atoms": 0.231, "formation_energy_eV_per_atom": -1.343, "structure_is_by_analogy": true}], "energy_above_that_mixture_meV_per_atom": -10}, "structure": {"cell": {"a": 6.545, "c": 23.819}, "sites": [["Fr", "3a", 0, 0, 0], ["Fr", "6c", 0, 0, 0.2025], ["Os", "6c", 0, 0, 0.4074], ["O", "6c", 0, 0, 0.3335], ["O", "18h", 0.1467, 0.8533, 0.5672]], "relaxed_in": "r²SCAN", "before_relaxation": {"source": "a guess, made by putting other elements into another crystal's structure, with its cell estimated from like compounds, by learned potentials and a fit to DFT's volumes", "space_group": "R-3m", "cell": {"a": 6.482, "c": 23.749}, "sites": [["Fr", "3a", 0, 0, 0], ["Fr", "6c", 0, 0, 0.2036], ["Os", "6c", 0, 0, 0.4076], ["O", "6c", 0, 0, 0.3323], ["O", "18h", 0.15, 0.85, 0.5661]]}}, "notes_on_the_results": {"notes": ["The relaxed crystal is itself among the listed phases, one built by analogy with a form of Cs₃Os₂O₈.", "The magnetic order is undecided, since the lowest states are too close to rank with confidence.", "A distortion to a lower symmetry strains the crystal by up to 0.2% and shifts atoms by up to 0.09 Å, which is averaged out in the structure that is given."]}, "run_times": {"relaxation_and_ground_state": ["The learned potential PET-MAD, first guess at the structure, which DFT may not use (13 atoms): 12 s on 4 vCPUs (AMD EPYC).", "r²SCAN single point, 11 runs (13 atoms): from 21 s (108 k-points, light settings) to 2.3 min (50 k-points, spin-polarised, light settings) on 4 vCPUs (Intel Xeon), summing to 12 min.", "r²SCAN single point, 18 runs (spin-polarised): from 11 s (13 atoms, 72 k-points, light settings) to 9.4 min (52 atoms, 64 k-points, light settings) on 16 vCPUs, summing to 21 min.", "r²SCAN relaxation, 3 runs (13 atoms, spin-polarised): from 1.9 min (196 k-points, 7 steps) to 4.7 min (144 k-points, 10 steps) on 16 vCPUs (Intel Xeon), summing to 11 min.", "r²SCAN single point with band energies, 2 runs (13 atoms, 320 k-points, spin-polarised): 99 s (bands at 33 k-points) and 3.2 min (bands at 216 k-points) on 16 vCPUs (Intel Xeon).", "r²SCAN single point with density of states (13 atoms, 75 k-points, 600-point k-mesh for the density of states, spin-polarised): 68 s on 16 vCPUs (Intel Xeon).", "r²SCAN+SOC single point with density of states (13 atoms, 75 k-points, 600-point k-mesh for the density of states): 6.3 min on 16 vCPUs (Intel Xeon).", "Together these used 13 vCPU-hours."]}}